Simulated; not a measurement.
{"series": "Thermal ALD on ZrSi₂(021) with SiH3Cl", "what_changes": "the metal's precursor", "about": "These values are gathered from the members' own records, and the series may have further members that aren't given here. A pair of members is compared in the methods that have both. The methods disagree on it if two put it in opposite orders, each by more than any stated margin, and it's otherwise too close to tell if one is within that margin. Signs are counted likewise. A percentage is null where the mean size is within the margin. Agreement between methods doesn't show that they're right.", "quantities": [{"quantity": "the lowest temperature at which the film grows, limited or not, in K", "methods_and_checks": ["Our own mean-field simulations of thermal ALD on one face of the film, every 25 °C from 50 to 650 °C, with rate constants from plane-wave DFT: rev-vdW-DF2's structures and vibrations, and each functional's single points. The model has only the film's own surface and buries free carbon only where a quantity says so, so it can miss the decomposition that ends a real window. It assumes that by-products never return, so that an uphill cycle can run, that a dose of Si or B limits itself, and that just one layer of a compound film can react in a cycle, and mixes freely. It also assumes that H and a co-reactant's own species don't crowd the precursor's, though in DFT's layers they do. Many windows rest on that, so a note gives rev-vdW-DF2's value with shared crowding where it differs. Each cycle has its own list of steps, whose choice can change a carbon-bearing precursor's growth hundreds of times, and decide whether there is any. A full layer can jam, since a step's products need their whole size in it, which can give a false lack of growth. Growth can be very sensitive to those sizes: making one residue 7% smaller cut one cycle's a hundredfold, and giving fragments that differ only in H their own sizes, in place of one, moved some onsets by over 200 K, in several functionals alike. Growth counts as the film's where it's near its composition, the precursor doesn't go on depositing with its residues, and no one foreign solid stays favoured, with over one atom a nm² of its foreign elements on the face, through all the doses (in unlimited growth, the precursor's) of the last cycle, or of most of the last ones where they swing. One usually is after some dose, so a real film may be impure. Growth doesn't count as self-limited where a longer dose of the precursor, or of a co-reactant with Al or Zn, was found to raise the deposit steeply, to several layers. All four functionals put every checked deposition from a halide, a carbonyl or RuO4 too far uphill, by about half of its enthalpy's mean size, so a lack of growth, or etching, may be false even where they agree. This model missed our pass mark against published processes (70% of each outcome right, and temperatures within 50 K, better than guessing their median and 75% in order). So did an earlier version, whose cases guided its changes. It ran at its own doses, on flat faces, and is fitted to no case, but wasn't built blind to any. Growth counted, self-limited or not, at any temperature that the paper tried, unless one foreign solid stayed favoured. The figures are rev-vdW-DF2's. Its new cases are too few for a pass. Of 6 processes that grew the metal, it grew it in 3, but all of those are just old cases with one more dose. In 6 that grew an oxide or a nitride, it grew no metal, but nothing else either. For 7 precursors, its temperatures of decomposition were a mean 219 K from the published ones (42% of the absolute temperature; +162 K with its sign), or 120 K (23%; +40 K) if their carbon can become graphite, against 85 K for guessing their median. Many of the published ones are only upper bounds, and one is disputed. On the old cases, which are no test of the changes, it grew the metal in 19 of the 24 that did (RPBE in 4, and rev-vdW-DF2 in 2 if every adsorbate crowds every other), and wrongly in 3 of the 11 that didn't. It was off by 78 K (16%; +58 K) in 18 lowest reported temperatures of growth, against 47 K for guessing, and by 267 K (50%; +255 K) in 8 of decomposition, or 126 K (24%; +37 K) with graphite, against 86 K. Temperatures outside 50 to 650 °C count as those ends, and without graphite 9 of the 15 precursors didn't decompose below 650 °C. Most of the processes that grew the metal burn the ligands of Ru, Rh or Ir, and none confirms the model's growth from a chloride, or of a silicide or an aluminide. The model also missed our pass mark on published processes for Co, Cu, Ni, Pt, W and four nitrides, with no silicide or aluminide among them. They were listed beforehand, but the model was then changed after runs on closely related cycles, and a few weren't calculated. In rev-vdW-DF2 it grew the metal in 13 of 15 that did (7 if every adsorbate crowds every other, and 4 in RPBE), though two of those were only a Cu precursor's own decomposition. The count stayed at 13 until more of nitrogen's steps were added, which made it 14, but that came after these results had been seen, so the gain is no test. It grew the metal in just 2 of 12 more that had been set aside as poorer tests. It grew a conducting nitride in 2 of 10 that did, and only from 450 °C. Of 28 that gave an oxide, another nitride or nothing, it wrongly grew the conductor in 11 (4 with that crowding), and nothing in 14. With O₂ or O₃ as the only co-reactant, all 12 processes of Co, Cu, Ni and W really gave oxides, but it gave the metal in 7. It was off by a mean 122 K (23% of the absolute temperature; +89 K with its sign) in 11 lowest reported temperatures of growth, most of all on the nitrides, against 79 K for guessing their median. In 11 temperatures of decomposition, many only bounds and none on Cu or Ni, it was off by 264 K (51%; +264 K), or 135 K (26%; +84 K) with graphite, against 66 K. Those figures count as 650 °C the 2 that didn't grow below that, and the 7 that didn't decompose (1 with graphite)."], "members": [{"member": "Zr(CH3)2Cp2", "note": "None up to 923 K in rev-vdW-DF2, r²SCAN+rVV10, optB88-vdW and RPBE. The precursor's carbon has no sink in the model's main runs, so any that stays shuts the face, and limits the growth by assumption. A lack of deposition by the precursor alone, or a window's upper end, is therefore no sign that it's stable. In the other limit, if its carbon can also become graphite with no barrier, which may be too easy, the precursor alone first goes on depositing at 500 °C in rev-vdW-DF2."}, {"member": "Zr(CH3O)(MeCp)2(CH3)", "note": "None up to 923 K in rev-vdW-DF2, r²SCAN+rVV10, optB88-vdW and RPBE. The precursor's carbon has no sink in the model's main runs, so any that stays shuts the face, and limits the growth by assumption. A lack of deposition by the precursor alone, or a window's upper end, is therefore no sign that it's stable. In the other limit, if its carbon can also become graphite with no barrier, which may be too easy, the precursor alone first goes on depositing at 500 °C in rev-vdW-DF2."}, {"member": "Zr(N(CH3)2)3Cp", "note": "None up to 923 K in rev-vdW-DF2, r²SCAN+rVV10, optB88-vdW and RPBE. The precursor's carbon has no sink in the model's main runs, so any that stays shuts the face, and limits the growth by assumption. A lack of deposition by the precursor alone, or a window's upper end, is therefore no sign that it's stable. In the other limit, if its carbon can also become graphite with no barrier, which may be too easy, the precursor alone still stops up to 650 °C in rev-vdW-DF2. Other residues, or fragments that don't reach bare C, can still shut the face, so that is no sign of stability either."}, {"member": "Zr(N(CH3)2)4", "note": "None up to 923 K in rev-vdW-DF2, r²SCAN+rVV10, optB88-vdW and RPBE. How much of it would form wasn't calculated. Any metal from the precursor by itself grows at this compound face's rates, though it would soon cover the face, so such growth may be false. The precursor's carbon has no sink in the model's main runs, so any that stays shuts the face, and limits the growth by assumption. A lack of deposition by the precursor alone, or a window's upper end, is therefore no sign that it's stable. In the other limit, if its carbon can also become graphite with no barrier, which may be too easy, the precursor alone first goes on depositing at 225 °C in rev-vdW-DF2. Growth counts as self-limited at 300 to 375 and 475 °C in rev-vdW-DF2; 375 to 550 °C in r²SCAN+rVV10, though it's unlimited at a lower temperature. Only thresholds tell the two apart, so it may still rise in step with the dose. At 225 to 250 °C in rev-vdW-DF2; 200 to 300 °C in r²SCAN+rVV10; 225 to 275 °C in optB88-vdW the cycles don't settle, but swing, and their mean is given. Such swings need the model's uniform layer, and may not be real. In rev-vdW-DF2 at 250 to 275 °C a dose converts or removes nearly all of the main solid in the one layer within reach, so with a deeper reach it might go on. Near or below the simulated amounts of N*, DFT's layers rebuild the face or react, so their saturation is unsure, and a real face may go on reacting."}, {"member": "ZrBr4", "note": "None up to 923 K in RPBE.", "r²SCAN+rVV10": 748.0}, {"member": "ZrCl4", "note": "None up to 923 K in RPBE. Whether the film grows up to 400 °C in rev-vdW-DF2 is reversed if a metal atom can join or leave the film with one halogen, as at a kink. Near or below the simulated amounts of Cl*, DFT's layers rebuild the face or react, so their saturation is unsure, and a real face may go on reacting.", "rev-vdW-DF2": 698.0, "r²SCAN+rVV10": 798.0, "optB88-vdW": 698.0}, {"member": "ZrCp2Cl2", "note": "None up to 923 K in rev-vdW-DF2, r²SCAN+rVV10, optB88-vdW and RPBE. The precursor's carbon has no sink in the model's main runs, so any that stays shuts the face, and limits the growth by assumption. A lack of deposition by the precursor alone, or a window's upper end, is therefore no sign that it's stable. In the other limit, if its carbon can also become graphite with no barrier, which may be too easy, the precursor alone first goes on depositing at 400 °C in rev-vdW-DF2."}, {"member": "ZrCpCl3", "note": "None up to 923 K in rev-vdW-DF2, r²SCAN+rVV10, optB88-vdW and RPBE. The precursor's carbon has no sink in the model's main runs, so any that stays shuts the face, and limits the growth by assumption. A lack of deposition by the precursor alone, or a window's upper end, is therefore no sign that it's stable. In the other limit, if its carbon can also become graphite with no barrier, which may be too easy, the precursor alone first goes on depositing at 450 °C in rev-vdW-DF2. Near or below the simulated amounts of Cl*, DFT's layers rebuild the face or react, so their saturation is unsure, and a real face may go on reacting."}, {"member": "ZrF4", "note": "None up to 923 K in RPBE. With shared crowding, 773 K. In rev-vdW-DF2 ZrF4's dose is over 10,000 times its vapour pressure at 50 to 225 °C, so it would probably just condense there. The model doesn't let it, so any growth there may be false.", "rev-vdW-DF2": 598.0}, {"member": "ZrI4", "note": "None up to 923 K in RPBE. With shared crowding, 723 K. ", "r²SCAN+rVV10": 723.0}]}, {"quantity": "the lowest temperature at which one dose of the precursor by itself leaves a C atom a nm² in broken ligands, in K", "methods_and_checks": ["Our own mean-field simulations of thermal ALD on one face of the film, every 25 °C from 50 to 650 °C, with rate constants from plane-wave DFT: rev-vdW-DF2's structures and vibrations, and each functional's single points. The model has only the film's own surface and buries free carbon only where a quantity says so, so it can miss the decomposition that ends a real window. It assumes that by-products never return, so that an uphill cycle can run, that a dose of Si or B limits itself, and that just one layer of a compound film can react in a cycle, and mixes freely. It also assumes that H and a co-reactant's own species don't crowd the precursor's, though in DFT's layers they do. Many windows rest on that, so a note gives rev-vdW-DF2's value with shared crowding where it differs. Each cycle has its own list of steps, whose choice can change a carbon-bearing precursor's growth hundreds of times, and decide whether there is any. A full layer can jam, since a step's products need their whole size in it, which can give a false lack of growth. Growth can be very sensitive to those sizes: making one residue 7% smaller cut one cycle's a hundredfold, and giving fragments that differ only in H their own sizes, in place of one, moved some onsets by over 200 K, in several functionals alike. Growth counts as the film's where it's near its composition, the precursor doesn't go on depositing with its residues, and no one foreign solid stays favoured, with over one atom a nm² of its foreign elements on the face, through all the doses (in unlimited growth, the precursor's) of the last cycle, or of most of the last ones where they swing. One usually is after some dose, so a real film may be impure. Growth doesn't count as self-limited where a longer dose of the precursor, or of a co-reactant with Al or Zn, was found to raise the deposit steeply, to several layers. All four functionals put every checked deposition from a halide, a carbonyl or RuO4 too far uphill, by about half of its enthalpy's mean size, so a lack of growth, or etching, may be false even where they agree. This model missed our pass mark against published processes (70% of each outcome right, and temperatures within 50 K, better than guessing their median and 75% in order). So did an earlier version, whose cases guided its changes. It ran at its own doses, on flat faces, and is fitted to no case, but wasn't built blind to any. Growth counted, self-limited or not, at any temperature that the paper tried, unless one foreign solid stayed favoured. The figures are rev-vdW-DF2's. Its new cases are too few for a pass. Of 6 processes that grew the metal, it grew it in 3, but all of those are just old cases with one more dose. In 6 that grew an oxide or a nitride, it grew no metal, but nothing else either. For 7 precursors, its temperatures of decomposition were a mean 219 K from the published ones (42% of the absolute temperature; +162 K with its sign), or 120 K (23%; +40 K) if their carbon can become graphite, against 85 K for guessing their median. Many of the published ones are only upper bounds, and one is disputed. On the old cases, which are no test of the changes, it grew the metal in 19 of the 24 that did (RPBE in 4, and rev-vdW-DF2 in 2 if every adsorbate crowds every other), and wrongly in 3 of the 11 that didn't. It was off by 78 K (16%; +58 K) in 18 lowest reported temperatures of growth, against 47 K for guessing, and by 267 K (50%; +255 K) in 8 of decomposition, or 126 K (24%; +37 K) with graphite, against 86 K. Temperatures outside 50 to 650 °C count as those ends, and without graphite 9 of the 15 precursors didn't decompose below 650 °C. Most of the processes that grew the metal burn the ligands of Ru, Rh or Ir, and none confirms the model's growth from a chloride, or of a silicide or an aluminide. The model also missed our pass mark on published processes for Co, Cu, Ni, Pt, W and four nitrides, with no silicide or aluminide among them. They were listed beforehand, but the model was then changed after runs on closely related cycles, and a few weren't calculated. In rev-vdW-DF2 it grew the metal in 13 of 15 that did (7 if every adsorbate crowds every other, and 4 in RPBE), though two of those were only a Cu precursor's own decomposition. The count stayed at 13 until more of nitrogen's steps were added, which made it 14, but that came after these results had been seen, so the gain is no test. It grew the metal in just 2 of 12 more that had been set aside as poorer tests. It grew a conducting nitride in 2 of 10 that did, and only from 450 °C. Of 28 that gave an oxide, another nitride or nothing, it wrongly grew the conductor in 11 (4 with that crowding), and nothing in 14. With O₂ or O₃ as the only co-reactant, all 12 processes of Co, Cu, Ni and W really gave oxides, but it gave the metal in 7. It was off by a mean 122 K (23% of the absolute temperature; +89 K with its sign) in 11 lowest reported temperatures of growth, most of all on the nitrides, against 79 K for guessing their median. In 11 temperatures of decomposition, many only bounds and none on Cu or Ni, it was off by 264 K (51%; +264 K), or 135 K (26%; +84 K) with graphite, against 66 K. Those figures count as 650 °C the 2 that didn't grow below that, and the 7 that didn't decompose (1 with graphite)."], "members": [{"member": "Zr(CH3)2Cp2", "note": "None up to 923 K in RPBE. Perhaps lower in rev-vdW-DF2, r²SCAN+rVV10 and optB88-vdW. The precursor's carbon has no sink in the model's main runs, so any that stays shuts the face, and limits the growth by assumption. A lack of deposition by the precursor alone, or a window's upper end, is therefore no sign that it's stable. In the other limit, if its carbon can also become graphite with no barrier, which may be too easy, the precursor alone first goes on depositing at 500 °C in rev-vdW-DF2.", "rev-vdW-DF2": 323.0, "r²SCAN+rVV10": 323.0, "optB88-vdW": 323.0}, {"member": "Zr(CH3O)(MeCp)2(CH3)", "note": "None up to 923 K in RPBE. Perhaps lower in rev-vdW-DF2, r²SCAN+rVV10 and optB88-vdW. With shared crowding, 398 K. The precursor's carbon has no sink in the model's main runs, so any that stays shuts the face, and limits the growth by assumption. A lack of deposition by the precursor alone, or a window's upper end, is therefore no sign that it's stable. In the other limit, if its carbon can also become graphite with no barrier, which may be too easy, the precursor alone first goes on depositing at 500 °C in rev-vdW-DF2.", "rev-vdW-DF2": 323.0, "r²SCAN+rVV10": 323.0, "optB88-vdW": 323.0}, {"member": "Zr(N(CH3)2)3Cp", "note": "None up to 923 K in RPBE. Perhaps lower in rev-vdW-DF2. With shared crowding, 373 K. The precursor's carbon has no sink in the model's main runs, so any that stays shuts the face, and limits the growth by assumption. A lack of deposition by the precursor alone, or a window's upper end, is therefore no sign that it's stable. In the other limit, if its carbon can also become graphite with no barrier, which may be too easy, the precursor alone still stops up to 650 °C in rev-vdW-DF2. Other residues, or fragments that don't reach bare C, can still shut the face, so that is no sign of stability either.", "rev-vdW-DF2": 323.0, "r²SCAN+rVV10": 348.0, "optB88-vdW": 348.0}, {"member": "Zr(N(CH3)2)4", "note": "None up to 923 K in RPBE. Perhaps lower in rev-vdW-DF2, r²SCAN+rVV10 and optB88-vdW. Any metal from the precursor by itself grows at this compound face's rates, though it would soon cover the face, so such growth may be false. The precursor's carbon has no sink in the model's main runs, so any that stays shuts the face, and limits the growth by assumption. A lack of deposition by the precursor alone, or a window's upper end, is therefore no sign that it's stable. In the other limit, if its carbon can also become graphite with no barrier, which may be too easy, the precursor alone first goes on depositing at 225 °C in rev-vdW-DF2. Near or below the simulated amounts of N*, DFT's layers rebuild the face or react, so their saturation is unsure, and a real face may go on reacting.", "rev-vdW-DF2": 323.0, "r²SCAN+rVV10": 323.0, "optB88-vdW": 323.0}, {"member": "ZrCp2Cl2", "note": "None up to 923 K in RPBE. Perhaps lower in rev-vdW-DF2, r²SCAN+rVV10 and optB88-vdW. The precursor's carbon has no sink in the model's main runs, so any that stays shuts the face, and limits the growth by assumption. A lack of deposition by the precursor alone, or a window's upper end, is therefore no sign that it's stable. In the other limit, if its carbon can also become graphite with no barrier, which may be too easy, the precursor alone first goes on depositing at 400 °C in rev-vdW-DF2.", "rev-vdW-DF2": 323.0, "r²SCAN+rVV10": 323.0, "optB88-vdW": 323.0}, {"member": "ZrCpCl3", "note": "None up to 923 K in RPBE. The precursor's carbon has no sink in the model's main runs, so any that stays shuts the face, and limits the growth by assumption. A lack of deposition by the precursor alone, or a window's upper end, is therefore no sign that it's stable. In the other limit, if its carbon can also become graphite with no barrier, which may be too easy, the precursor alone first goes on depositing at 450 °C in rev-vdW-DF2. Near or below the simulated amounts of Cl*, DFT's layers rebuild the face or react, so their saturation is unsure, and a real face may go on reacting."}]}, {"quantity": "the lowest temperature at which the precursor by itself goes on depositing if its carbon can also become graphite with no barrier, in K", "methods_and_checks": ["Our own mean-field simulations of thermal ALD on one face of the film, every 25 °C from 50 to 650 °C, with rate constants from plane-wave DFT: rev-vdW-DF2's structures and vibrations, and each functional's single points. The model has only the film's own surface and buries free carbon only where a quantity says so, so it can miss the decomposition that ends a real window. It assumes that by-products never return, so that an uphill cycle can run, that a dose of Si or B limits itself, and that just one layer of a compound film can react in a cycle, and mixes freely. It also assumes that H and a co-reactant's own species don't crowd the precursor's, though in DFT's layers they do. Many windows rest on that, so a note gives rev-vdW-DF2's value with shared crowding where it differs. Each cycle has its own list of steps, whose choice can change a carbon-bearing precursor's growth hundreds of times, and decide whether there is any. A full layer can jam, since a step's products need their whole size in it, which can give a false lack of growth. Growth can be very sensitive to those sizes: making one residue 7% smaller cut one cycle's a hundredfold, and giving fragments that differ only in H their own sizes, in place of one, moved some onsets by over 200 K, in several functionals alike. Growth counts as the film's where it's near its composition, the precursor doesn't go on depositing with its residues, and no one foreign solid stays favoured, with over one atom a nm² of its foreign elements on the face, through all the doses (in unlimited growth, the precursor's) of the last cycle, or of most of the last ones where they swing. One usually is after some dose, so a real film may be impure. Growth doesn't count as self-limited where a longer dose of the precursor, or of a co-reactant with Al or Zn, was found to raise the deposit steeply, to several layers. All four functionals put every checked deposition from a halide, a carbonyl or RuO4 too far uphill, by about half of its enthalpy's mean size, so a lack of growth, or etching, may be false even where they agree. This model missed our pass mark against published processes (70% of each outcome right, and temperatures within 50 K, better than guessing their median and 75% in order). So did an earlier version, whose cases guided its changes. It ran at its own doses, on flat faces, and is fitted to no case, but wasn't built blind to any. Growth counted, self-limited or not, at any temperature that the paper tried, unless one foreign solid stayed favoured. The figures are rev-vdW-DF2's. Its new cases are too few for a pass. Of 6 processes that grew the metal, it grew it in 3, but all of those are just old cases with one more dose. In 6 that grew an oxide or a nitride, it grew no metal, but nothing else either. For 7 precursors, its temperatures of decomposition were a mean 219 K from the published ones (42% of the absolute temperature; +162 K with its sign), or 120 K (23%; +40 K) if their carbon can become graphite, against 85 K for guessing their median. Many of the published ones are only upper bounds, and one is disputed. On the old cases, which are no test of the changes, it grew the metal in 19 of the 24 that did (RPBE in 4, and rev-vdW-DF2 in 2 if every adsorbate crowds every other), and wrongly in 3 of the 11 that didn't. It was off by 78 K (16%; +58 K) in 18 lowest reported temperatures of growth, against 47 K for guessing, and by 267 K (50%; +255 K) in 8 of decomposition, or 126 K (24%; +37 K) with graphite, against 86 K. Temperatures outside 50 to 650 °C count as those ends, and without graphite 9 of the 15 precursors didn't decompose below 650 °C. Most of the processes that grew the metal burn the ligands of Ru, Rh or Ir, and none confirms the model's growth from a chloride, or of a silicide or an aluminide. The model also missed our pass mark on published processes for Co, Cu, Ni, Pt, W and four nitrides, with no silicide or aluminide among them. They were listed beforehand, but the model was then changed after runs on closely related cycles, and a few weren't calculated. In rev-vdW-DF2 it grew the metal in 13 of 15 that did (7 if every adsorbate crowds every other, and 4 in RPBE), though two of those were only a Cu precursor's own decomposition. The count stayed at 13 until more of nitrogen's steps were added, which made it 14, but that came after these results had been seen, so the gain is no test. It grew the metal in just 2 of 12 more that had been set aside as poorer tests. It grew a conducting nitride in 2 of 10 that did, and only from 450 °C. Of 28 that gave an oxide, another nitride or nothing, it wrongly grew the conductor in 11 (4 with that crowding), and nothing in 14. With O₂ or O₃ as the only co-reactant, all 12 processes of Co, Cu, Ni and W really gave oxides, but it gave the metal in 7. It was off by a mean 122 K (23% of the absolute temperature; +89 K with its sign) in 11 lowest reported temperatures of growth, most of all on the nitrides, against 79 K for guessing their median. In 11 temperatures of decomposition, many only bounds and none on Cu or Ni, it was off by 264 K (51%; +264 K), or 135 K (26%; +84 K) with graphite, against 66 K. Those figures count as 650 °C the 2 that didn't grow below that, and the 7 that didn't decompose (1 with graphite)."], "members": [{"member": "Zr(CH3)2Cp2", "note": "No temperature can be given in RPBE. The precursor's carbon has no sink in the model's main runs, so any that stays shuts the face, and limits the growth by assumption. A lack of deposition by the precursor alone, or a window's upper end, is therefore no sign that it's stable. In the other limit, if its carbon can also become graphite with no barrier, which may be too easy, the precursor alone first goes on depositing at 500 °C in rev-vdW-DF2.", "rev-vdW-DF2": 773.0, "r²SCAN+rVV10": 798.0, "optB88-vdW": 748.0}, {"member": "Zr(CH3O)(MeCp)2(CH3)", "note": "No temperature can be given in RPBE. With shared crowding, 798 K. The precursor's carbon has no sink in the model's main runs, so any that stays shuts the face, and limits the growth by assumption. A lack of deposition by the precursor alone, or a window's upper end, is therefore no sign that it's stable. In the other limit, if its carbon can also become graphite with no barrier, which may be too easy, the precursor alone first goes on depositing at 500 °C in rev-vdW-DF2.", "rev-vdW-DF2": 773.0, "r²SCAN+rVV10": 848.0, "optB88-vdW": 798.0}, {"member": "Zr(N(CH3)2)3Cp", "note": "No temperature can be given in rev-vdW-DF2 and RPBE. The precursor's carbon has no sink in the model's main runs, so any that stays shuts the face, and limits the growth by assumption. A lack of deposition by the precursor alone, or a window's upper end, is therefore no sign that it's stable. In the other limit, if its carbon can also become graphite with no barrier, which may be too easy, the precursor alone still stops up to 650 °C in rev-vdW-DF2. Other residues, or fragments that don't reach bare C, can still shut the face, so that is no sign of stability either.", "optB88-vdW": 748.0}, {"member": "Zr(N(CH3)2)4", "note": "No temperature can be given in RPBE. With shared crowding, 748 K. Any metal from the precursor by itself grows at this compound face's rates, though it would soon cover the face, so such growth may be false. The precursor's carbon has no sink in the model's main runs, so any that stays shuts the face, and limits the growth by assumption. A lack of deposition by the precursor alone, or a window's upper end, is therefore no sign that it's stable. In the other limit, if its carbon can also become graphite with no barrier, which may be too easy, the precursor alone first goes on depositing at 225 °C in rev-vdW-DF2. Near or below the simulated amounts of N*, DFT's layers rebuild the face or react, so their saturation is unsure, and a real face may go on reacting.", "rev-vdW-DF2": 498.0, "optB88-vdW": 498.0}, {"member": "ZrCp2Cl2", "note": "No temperature can be given in RPBE. The precursor's carbon has no sink in the model's main runs, so any that stays shuts the face, and limits the growth by assumption. A lack of deposition by the precursor alone, or a window's upper end, is therefore no sign that it's stable. In the other limit, if its carbon can also become graphite with no barrier, which may be too easy, the precursor alone first goes on depositing at 400 °C in rev-vdW-DF2.", "r²SCAN+rVV10": 723.0}, {"member": "ZrCpCl3", "note": "No temperature can be given in RPBE. With shared crowding, 748 K. The precursor's carbon has no sink in the model's main runs, so any that stays shuts the face, and limits the growth by assumption. A lack of deposition by the precursor alone, or a window's upper end, is therefore no sign that it's stable. In the other limit, if its carbon can also become graphite with no barrier, which may be too easy, the precursor alone first goes on depositing at 450 °C in rev-vdW-DF2. Near or below the simulated amounts of Cl*, DFT's layers rebuild the face or react, so their saturation is unsure, and a real face may go on reacting.", "rev-vdW-DF2": 723.0, "r²SCAN+rVV10": 773.0, "optB88-vdW": 698.0}]}, {"quantity": "the width of the film's window of self-limited growth up to 400 °C, in K (25 for each temperature in it)", "methods_and_checks": ["Our own mean-field simulations of thermal ALD on one face of the film, every 25 °C from 50 to 650 °C, with rate constants from plane-wave DFT: rev-vdW-DF2's structures and vibrations, and each functional's single points. The model has only the film's own surface and buries free carbon only where a quantity says so, so it can miss the decomposition that ends a real window. It assumes that by-products never return, so that an uphill cycle can run, that a dose of Si or B limits itself, and that just one layer of a compound film can react in a cycle, and mixes freely. It also assumes that H and a co-reactant's own species don't crowd the precursor's, though in DFT's layers they do. Many windows rest on that, so a note gives rev-vdW-DF2's value with shared crowding where it differs. Each cycle has its own list of steps, whose choice can change a carbon-bearing precursor's growth hundreds of times, and decide whether there is any. A full layer can jam, since a step's products need their whole size in it, which can give a false lack of growth. Growth can be very sensitive to those sizes: making one residue 7% smaller cut one cycle's a hundredfold, and giving fragments that differ only in H their own sizes, in place of one, moved some onsets by over 200 K, in several functionals alike. Growth counts as the film's where it's near its composition, the precursor doesn't go on depositing with its residues, and no one foreign solid stays favoured, with over one atom a nm² of its foreign elements on the face, through all the doses (in unlimited growth, the precursor's) of the last cycle, or of most of the last ones where they swing. One usually is after some dose, so a real film may be impure. Growth doesn't count as self-limited where a longer dose of the precursor, or of a co-reactant with Al or Zn, was found to raise the deposit steeply, to several layers. All four functionals put every checked deposition from a halide, a carbonyl or RuO4 too far uphill, by about half of its enthalpy's mean size, so a lack of growth, or etching, may be false even where they agree. This model missed our pass mark against published processes (70% of each outcome right, and temperatures within 50 K, better than guessing their median and 75% in order). So did an earlier version, whose cases guided its changes. It ran at its own doses, on flat faces, and is fitted to no case, but wasn't built blind to any. Growth counted, self-limited or not, at any temperature that the paper tried, unless one foreign solid stayed favoured. The figures are rev-vdW-DF2's. Its new cases are too few for a pass. Of 6 processes that grew the metal, it grew it in 3, but all of those are just old cases with one more dose. In 6 that grew an oxide or a nitride, it grew no metal, but nothing else either. For 7 precursors, its temperatures of decomposition were a mean 219 K from the published ones (42% of the absolute temperature; +162 K with its sign), or 120 K (23%; +40 K) if their carbon can become graphite, against 85 K for guessing their median. Many of the published ones are only upper bounds, and one is disputed. On the old cases, which are no test of the changes, it grew the metal in 19 of the 24 that did (RPBE in 4, and rev-vdW-DF2 in 2 if every adsorbate crowds every other), and wrongly in 3 of the 11 that didn't. It was off by 78 K (16%; +58 K) in 18 lowest reported temperatures of growth, against 47 K for guessing, and by 267 K (50%; +255 K) in 8 of decomposition, or 126 K (24%; +37 K) with graphite, against 86 K. Temperatures outside 50 to 650 °C count as those ends, and without graphite 9 of the 15 precursors didn't decompose below 650 °C. Most of the processes that grew the metal burn the ligands of Ru, Rh or Ir, and none confirms the model's growth from a chloride, or of a silicide or an aluminide. The model also missed our pass mark on published processes for Co, Cu, Ni, Pt, W and four nitrides, with no silicide or aluminide among them. They were listed beforehand, but the model was then changed after runs on closely related cycles, and a few weren't calculated. In rev-vdW-DF2 it grew the metal in 13 of 15 that did (7 if every adsorbate crowds every other, and 4 in RPBE), though two of those were only a Cu precursor's own decomposition. The count stayed at 13 until more of nitrogen's steps were added, which made it 14, but that came after these results had been seen, so the gain is no test. It grew the metal in just 2 of 12 more that had been set aside as poorer tests. It grew a conducting nitride in 2 of 10 that did, and only from 450 °C. Of 28 that gave an oxide, another nitride or nothing, it wrongly grew the conductor in 11 (4 with that crowding), and nothing in 14. With O₂ or O₃ as the only co-reactant, all 12 processes of Co, Cu, Ni and W really gave oxides, but it gave the metal in 7. It was off by a mean 122 K (23% of the absolute temperature; +89 K with its sign) in 11 lowest reported temperatures of growth, most of all on the nitrides, against 79 K for guessing their median. In 11 temperatures of decomposition, many only bounds and none on Cu or Ni, it was off by 264 K (51%; +264 K), or 135 K (26%; +84 K) with graphite, against 66 K. Those figures count as 650 °C the 2 that didn't grow below that, and the 7 that didn't decompose (1 with graphite)."], "members": [{"member": "Zr(CH3)2Cp2", "note": "The precursor's carbon has no sink in the model's main runs, so any that stays shuts the face, and limits the growth by assumption. A lack of deposition by the precursor alone, or a window's upper end, is therefore no sign that it's stable. In the other limit, if its carbon can also become graphite with no barrier, which may be too easy, the precursor alone first goes on depositing at 500 °C in rev-vdW-DF2.", "rev-vdW-DF2": 0.0, "r²SCAN+rVV10": 0.0, "optB88-vdW": 0.0, "RPBE": 0.0}, {"member": "Zr(CH3O)(MeCp)2(CH3)", "note": "The precursor's carbon has no sink in the model's main runs, so any that stays shuts the face, and limits the growth by assumption. A lack of deposition by the precursor alone, or a window's upper end, is therefore no sign that it's stable. In the other limit, if its carbon can also become graphite with no barrier, which may be too easy, the precursor alone first goes on depositing at 500 °C in rev-vdW-DF2.", "rev-vdW-DF2": 0.0, "r²SCAN+rVV10": 0.0, "optB88-vdW": 0.0, "RPBE": 0.0}, {"member": "Zr(N(CH3)2)3Cp", "note": "The precursor's carbon has no sink in the model's main runs, so any that stays shuts the face, and limits the growth by assumption. A lack of deposition by the precursor alone, or a window's upper end, is therefore no sign that it's stable. In the other limit, if its carbon can also become graphite with no barrier, which may be too easy, the precursor alone still stops up to 650 °C in rev-vdW-DF2. Other residues, or fragments that don't reach bare C, can still shut the face, so that is no sign of stability either.", "rev-vdW-DF2": 0.0, "r²SCAN+rVV10": 0.0, "optB88-vdW": 0.0, "RPBE": 0.0}, {"member": "Zr(N(CH3)2)4", "note": "Any metal from the precursor by itself grows at this compound face's rates, though it would soon cover the face, so such growth may be false. The precursor's carbon has no sink in the model's main runs, so any that stays shuts the face, and limits the growth by assumption. A lack of deposition by the precursor alone, or a window's upper end, is therefore no sign that it's stable. In the other limit, if its carbon can also become graphite with no barrier, which may be too easy, the precursor alone first goes on depositing at 225 °C in rev-vdW-DF2. Growth counts as self-limited at 300 to 375 and 475 °C in rev-vdW-DF2; 375 to 550 °C in r²SCAN+rVV10, though it's unlimited at a lower temperature. Only thresholds tell the two apart, so it may still rise in step with the dose. At 225 to 250 °C in rev-vdW-DF2; 200 to 300 °C in r²SCAN+rVV10; 225 to 275 °C in optB88-vdW the cycles don't settle, but swing, and their mean is given. Such swings need the model's uniform layer, and may not be real. In rev-vdW-DF2 at 250 to 275 °C a dose converts or removes nearly all of the main solid in the one layer within reach, so with a deeper reach it might go on. Near or below the simulated amounts of N*, DFT's layers rebuild the face or react, so their saturation is unsure, and a real face may go on reacting.", "rev-vdW-DF2": 0.0, "r²SCAN+rVV10": 0.0, "optB88-vdW": 0.0, "RPBE": 0.0}, {"member": "ZrBr4", "note": "With shared crowding, 0 K. ", "r²SCAN+rVV10": 0.0, "RPBE": 0.0}, {"member": "ZrCl4", "note": "Whether the film grows up to 400 °C in rev-vdW-DF2 is reversed if a metal atom can join or leave the film with one halogen, as at a kink. Near or below the simulated amounts of Cl*, DFT's layers rebuild the face or react, so their saturation is unsure, and a real face may go on reacting.", "rev-vdW-DF2": 0.0, "r²SCAN+rVV10": 0.0, "optB88-vdW": 0.0, "RPBE": 0.0}, {"member": "ZrCp2Cl2", "note": "The precursor's carbon has no sink in the model's main runs, so any that stays shuts the face, and limits the growth by assumption. A lack of deposition by the precursor alone, or a window's upper end, is therefore no sign that it's stable. In the other limit, if its carbon can also become graphite with no barrier, which may be too easy, the precursor alone first goes on depositing at 400 °C in rev-vdW-DF2.", "rev-vdW-DF2": 0.0, "r²SCAN+rVV10": 0.0, "optB88-vdW": 0.0, "RPBE": 0.0}, {"member": "ZrCpCl3", "note": "The precursor's carbon has no sink in the model's main runs, so any that stays shuts the face, and limits the growth by assumption. A lack of deposition by the precursor alone, or a window's upper end, is therefore no sign that it's stable. In the other limit, if its carbon can also become graphite with no barrier, which may be too easy, the precursor alone first goes on depositing at 450 °C in rev-vdW-DF2. Near or below the simulated amounts of Cl*, DFT's layers rebuild the face or react, so their saturation is unsure, and a real face may go on reacting.", "rev-vdW-DF2": 0.0, "r²SCAN+rVV10": 0.0, "optB88-vdW": 0.0, "RPBE": 0.0}, {"member": "ZrF4", "note": "With shared crowding, 0 K. In rev-vdW-DF2 ZrF4's dose is over 10,000 times its vapour pressure at 50 to 225 °C, so it would probably just condense there. The model doesn't let it, so any growth there may be false.", "RPBE": 0.0}, {"member": "ZrI4", "note": "With shared crowding, 0 K. ", "r²SCAN+rVV10": 0.0, "RPBE": 0.0}]}]}